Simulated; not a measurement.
{"formula": "Nb9Te8", "space_group": "P1", "property": "Bader charges", "method": {"name": "r²SCAN, with Bader's analysis of the density", "program": "our DFT code", "known_error": "In our tests on over 100 crystals, our DFT code's and VASP's mean charges of an element differed by 0.01 e in the median, and by about 0.3 e at most, in perchlorates, where our DFT code's match a calculation with all the electrons."}, "notes": ["Sites are numbered by element in the order of the structure's list, and are given only where an element's atoms differ by 0.05 e or more.", "A Bader charge is not an oxidation state: in a salt it's usually smaller, and in an alloy it also counts how the atoms share the space.", "Our own script averages the atoms' charges, and gives any maximum of the density on a bond between two like atoms of a non-metal or metalloid to those atoms.", "Electrons between the atoms, as in an electride, count as an atom's unless the density has a maximum there.", "The values leave out spin–orbit coupling."], "values": {"mean_charges_e": {"Nb": 0.73, "Te": -0.82}, "charges_of_unlike_sites_e": {"Nb1": 0.59, "Nb2": 0.55, "Nb3": 0.8, "Nb4": 0.82, "Nb5": 0.74, "Nb6": 0.79, "Nb7": 0.68, "Nb8": 0.82, "Nb9": 0.79, "Te1": -0.84, "Te2": -0.79, "Te3": -0.85, "Te4": -0.8, "Te5": -0.83, "Te6": -0.78, "Te7": -0.82, "Te8": -0.88}, "mean_basin_volumes_Å3": {"Nb": 16.6, "Te": 32.9}}, "structure": {"cell": {"a": 7.596, "b": 7.587, "c": 7.734, "alpha": 105.19, "beta": 105.59, "gamma": 91.16}, "sites": [["Nb", "1a", 0, 0, 0], ["Nb", "1a", 0.0127, 0.9935, 0.5685], ["Nb", "1a", 0.0663, 0.6753, 0.7466], ["Nb", "1a", 0.0684, 0.7036, 0.1887], ["Nb", "1a", 0.2411, 0.0706, 0.3614], ["Nb", "1a", 0.7213, 0.9115, 0.6713], ["Nb", "1a", 0.7652, 0.9228, 0.2186], ["Nb", "1a", 0.9319, 0.3158, 0.8193], ["Nb", "1a", 0.9427, 0.283, 0.3663], ["Te", "1a", 0.2068, 0.3535, 0.1673], ["Te", "1a", 0.2429, 0.3447, 0.6979], ["Te", "1a", 0.3228, 0.7883, 0.5585], ["Te", "1a", 0.3501, 0.8249, 0.066], ["Te", "1a", 0.6406, 0.1941, 0.489], ["Te", "1a", 0.6705, 0.1835, 0.9912], ["Te", "1a", 0.7552, 0.6401, 0.8729], ["Te", "1a", 0.7941, 0.6296, 0.387]], "relaxed_in": "r²SCAN", "starting_structure": "a guess, made by putting other elements into another crystal's structure, and relaxing or resizing it with learned potentials"}, "ground_state": {"method": "r²SCAN", "program": "our DFT code", "energy_above_hull_meV_per_atom": 0, "magnetic_order": "none"}, "run_times": {"this_property": ["Our DFT code, r²SCAN single point with Bader charges (17 atoms, 240 k-points): 93 s on 16 vCPUs (AMD EPYC)."]}}